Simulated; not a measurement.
{"series": "N at the grain boundaries of Mo (bcc)", "what_changes": "the boundary", "about": "These values are gathered from the members' own records, and the series may have further members that aren't given here. A pair of members is compared in the methods that have both. The methods disagree on it if two put it in opposite orders, each by more than any stated margin, and it's otherwise too close to tell if one is within that margin. Signs are counted likewise. A percentage is null where the mean size is within the margin. Agreement between methods doesn't show that they're right.", "quantities": [{"quantity": "segregation energy, in eV: the guest's lowest form at the boundary less its lowest in the bulk, so negative where it's bound", "methods_and_checks": ["r²SCAN relaxations, from a learned potential's search, with the other methods as single points on those structures, scaled to their own lattices. They're at 0 K, with one guest in a small periodic cell. In our tests on 14 cases in metals, twice the area moved the lowest segregation energy by 0.04 eV on average (6% of the mean size, and at most 0.20 eV), and the change in the work of separation by 0.05 eV on average (5% of the mean size, and at most 0.39 eV). Harder searches on other potentials found a form over 0.05 eV lower, in the bulk or at the boundary, in none of 40 random cases, and on the faces in 1 of 40. This sort missed its lab check, of segregation energies in metals. Differences between guests' enthalpies in one metal were off by 0.43 eV, or 139% of their measured size. The median of three of our higher-energy boundaries stood for a polycrystal. Ours is the lowest site's energy at 0 K, while a measurement is made hot, and averages over many sites."], "members": [{"member": "Σ3 (112)[1-10] symmetric tilt boundary", "r²SCAN": -1.46, "PBEsol": -1.44, "RPBE": -1.34}, {"member": "Σ3 (110) twist boundary", "r²SCAN": -1.38, "PBEsol": -1.35, "RPBE": -1.26}, {"member": "Σ5 (310)[001] symmetric tilt boundary", "r²SCAN": -1.88, "PBEsol": -1.9, "RPBE": -1.7}, {"member": "Σ13 (431)[-111] symmetric tilt boundary", "r²SCAN": -1.66, "PBEsol": -1.65, "RPBE": -1.5}, {"member": "Σ11 (332)[1-10] symmetric tilt boundary", "r²SCAN": -2.26, "PBEsol": -2.26, "RPBE": -2.09}, {"member": "Σ13 (510)[001] symmetric tilt boundary", "r²SCAN": -1.93, "PBEsol": -1.93, "RPBE": -1.79}, {"member": "Σ7 (321)[-111] symmetric tilt boundary", "r²SCAN": -1.74, "PBEsol": -1.71, "RPBE": -1.6}, {"member": "Σ3 (111)[1-10] symmetric tilt boundary", "r²SCAN": -2.46, "PBEsol": -2.42, "RPBE": -2.25}, {"member": "Σ11 (113)[1-10] symmetric tilt boundary", "r²SCAN": -2.53, "PBEsol": -2.49, "RPBE": -2.27}, {"member": "Σ17 (530)[001] symmetric tilt boundary", "r²SCAN": -1.95, "PBEsol": -1.89, "RPBE": -1.79}, {"member": "Σ9 (114)[1-10] symmetric tilt boundary", "r²SCAN": -2.25, "PBEsol": -2.26, "RPBE": -2.02}, {"member": "Σ19 (116)[1-10] symmetric tilt boundary", "r²SCAN": -2.09, "PBEsol": -2.12, "RPBE": -1.89}, {"member": "Σ5 (210)[001] symmetric tilt boundary", "r²SCAN": -2.26, "PBEsol": -2.21, "RPBE": -2.06}, {"member": "Σ9 (221)[1-10] symmetric tilt boundary", "r²SCAN": -2.38, "PBEsol": -2.35, "RPBE": -2.21}, {"member": "Σ5 (001) twist boundary", "r²SCAN": -2.7, "PBEsol": -2.6, "RPBE": -2.43}], "agreement": {"margin": 0.05, "all methods": {"on_each_member's_sign": {"agree": 15, "disagree": 0}, "on_each_pair's_order": {"agree": 97, "disagree": 0, "too_close_to_tell": 8}}, "PBEsol against r²SCAN": {"on_each_member's_sign": {"agree": 15, "disagree": 0}, "on_each_pair's_order": {"agree": 99, "disagree": 0, "too_close_to_tell": 6}, "mean_difference": 0.0233, "mean_absolute_difference_as_percent_of_the_mean_size": 1.5, "mean_absolute_difference_in_changes_between_members_as_percent_of_their_mean_size": 8.3}, "RPBE against r²SCAN": {"on_each_member's_sign": {"agree": 15, "disagree": 0}, "on_each_pair's_order": {"agree": 98, "disagree": 0, "too_close_to_tell": 7}, "mean_difference": 0.182, "mean_absolute_difference_as_percent_of_the_mean_size": 8.8, "mean_absolute_difference_in_changes_between_members_as_percent_of_their_mean_size": 11.6}}}, {"quantity": "change in the ideal work of separation, in eV for each guest, when the boundary is parted into two free faces, with the guest in its lowest form on or just under either face", "methods_and_checks": ["r²SCAN relaxations, from a learned potential's search, with the other methods as single points on those structures, scaled to their own lattices. They're at 0 K, with one guest in a small periodic cell. In our tests on 14 cases in metals, twice the area moved the lowest segregation energy by 0.04 eV on average (6% of the mean size, and at most 0.20 eV), and the change in the work of separation by 0.05 eV on average (5% of the mean size, and at most 0.39 eV). Harder searches on other potentials found a form over 0.05 eV lower, in the bulk or at the boundary, in none of 40 random cases, and on the faces in 1 of 40. This sort passed its lab check, of the sign of a guest's effect on cohesion in metals. Most of those measurements are loose, and the size of the change is unchecked."], "members": [{"member": "Σ3 (112)[1-10] symmetric tilt boundary", "r²SCAN": -0.62, "PBEsol": -0.51, "RPBE": -0.75}, {"member": "Σ3 (110) twist boundary", "r²SCAN": -1.11, "PBEsol": -0.98, "RPBE": -1.19}, {"member": "Σ5 (310)[001] symmetric tilt boundary", "r²SCAN": -0.95, "PBEsol": -0.85, "RPBE": -0.97}, {"member": "Σ13 (431)[-111] symmetric tilt boundary", "r²SCAN": -0.94, "PBEsol": -0.77, "RPBE": -1.06}, {"member": "Σ11 (332)[1-10] symmetric tilt boundary", "r²SCAN": -0.14, "PBEsol": -0.08, "RPBE": -0.3}, {"member": "Σ13 (510)[001] symmetric tilt boundary", "r²SCAN": -1.04, "PBEsol": -0.93, "RPBE": -0.98}, {"member": "Σ7 (321)[-111] symmetric tilt boundary", "r²SCAN": -0.61, "PBEsol": -0.48, "RPBE": -0.73}, {"member": "Σ3 (111)[1-10] symmetric tilt boundary", "r²SCAN": 0.25, "PBEsol": 0.25, "RPBE": 0.05}, {"member": "Σ11 (113)[1-10] symmetric tilt boundary", "r²SCAN": -0.24, "PBEsol": -0.12, "RPBE": -0.38}, {"member": "Σ17 (530)[001] symmetric tilt boundary", "r²SCAN": -0.81, "PBEsol": -0.81, "RPBE": -0.82}, {"member": "Σ9 (114)[1-10] symmetric tilt boundary", "r²SCAN": -0.67, "PBEsol": -0.51, "RPBE": -0.78}, {"member": "Σ19 (116)[1-10] symmetric tilt boundary", "r²SCAN": -0.99, "PBEsol": -0.76, "RPBE": -1.04}, {"member": "Σ5 (210)[001] symmetric tilt boundary", "r²SCAN": -0.89, "PBEsol": -0.72, "RPBE": -1.02}, {"member": "Σ9 (221)[1-10] symmetric tilt boundary", "r²SCAN": -0.02, "PBEsol": 0.03, "RPBE": -0.18}, {"member": "Σ5 (001) twist boundary", "note": "The host's moves on the faces count from a stored cell, which moves by up to 0.5 Å with no guest.", "r²SCAN": -0.29, "PBEsol": -0.48, "RPBE": -0.5}], "agreement": {"margin": 0.05, "all methods": {"on_each_member's_sign": {"agree": 13, "disagree": 0, "too_close_to_tell": 2}, "on_each_pair's_order": {"agree": 81, "disagree": 5, "too_close_to_tell": 19}}, "PBEsol against r²SCAN": {"on_each_member's_sign": {"agree": 14, "disagree": 0, "too_close_to_tell": 1}, "on_each_pair's_order": {"agree": 86, "disagree": 1, "too_close_to_tell": 18}, "mean_difference": 0.09, "mean_absolute_difference_as_percent_of_the_mean_size": 18.1, "mean_absolute_difference_in_changes_between_members_as_percent_of_their_mean_size": 21.7}, "RPBE against r²SCAN": {"on_each_member's_sign": {"agree": 13, "disagree": 0, "too_close_to_tell": 2}, "on_each_pair's_order": {"agree": 90, "disagree": 1, "too_close_to_tell": 14}, "mean_difference": -0.105, "mean_absolute_difference_as_percent_of_the_mean_size": 17.8, "mean_absolute_difference_in_changes_between_members_as_percent_of_their_mean_size": 17.3}}}]}